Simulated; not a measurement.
{"material": "R3m BaTiO₃(11-20) on Fm-3m CaF₂(110)", "family": "junctions of semiconductors and insulators", "design": {"substrate": "CaF2", "film": "BaTiO3 R3m", "fit": 1}, "method": "One abrupt interface between two stoichiometric slabs in vacuum, at 0 K, with the film strained to the substrate. Indices are on the axes of each space group's standard setting. Each crystal was relaxed beforehand in r²SCAN+rVV10 in VASP. The learned potential PET-MAD ranked its faces and endings, and with D3 chose the arrangement, and but for magnetic metals and some other magnets set the film's thinning and inner displacements and each slab's far face, which DFT holds as they are. r²SCAN+rVV10 in our DFT code (PAW, 480 eV, dipole correction) relaxed up to 6 Å on each side of the interface, and the same atoms of each slab alone, for up to three pairs of endings. The values are those of the pair with the highest work of separation less the cost of its two cuts, which is the potential's less what the bare slabs gain in DFT. Band edges are those of the unstrained bulk crystals in HSE06, plus any spin–orbit shift from r²SCAN in VASP, lined up by the atoms' potentials in each slab's middle, and followed to the interface along any field there.", "check_against_measurements": {"summary": "The valence offsets were compared with published measurements on 103 pairs, whatever face was measured, and the conduction offsets on 40, many of them derived from measured gaps. They were 0.91 and 0.93 eV off (root mean square). Half of the valence offsets were within 0.38 eV, but 19 missed by over 1 eV, and the worst by 3.9 eV. Sorted afterwards, those with a face that is said to be made neutral by a partly filled plane, or with a warning of a field, did no better than predicting no change, and those with a gap of over 6 eV were about 1.2 eV off. The work and the dipole are unchecked. About a fifth of the library was added after this comparison: most of its magnets, ordered alloys and semimetals, every crystal of over 24 atoms, and those with Pr, Nd or a noble gas.", "properties": {"valence offset": {"bar": "missed, with a mean error in a change of 0.92 eV, against a bar of 0.35 and 1.76 for predicting no change", "least_change_taken_as_resolved": "0.95 eV"}, "conduction offset": {"bar": "missed, with a mean error in a change of 0.70 eV, against a bar of 0.35 and 1.42 for predicting no change", "least_change_taken_as_resolved": "0.95 eV"}}}, "known_limit": "Our DFT code often warns that a k-mesh, which is shifted off Γ, lacks the crystal's symmetry. For 107 bulk crystals with that warning, the HSE06 gaps were within 0.1 eV of VASP's. Its effect on the slabs is untested.", "warnings": ["Nothing tests how far the two crystals would react in time, or whether this interface could be grown. Other faces, endings or oxygen contents can give very different values."], "caution": "Some of these results are doubtful; see the notes after them.", "substrate": {"formula": "CaF2", "space_group": "Fm-3m", "lattice_lengths_A": [5.427, 5.427, 5.427], "face": "(110)", "cells_in_the_ending": 1, "outer_planes_before_relaxing": "CaF₂, CaF₂ at 1.9 Å", "on_the_relaxed_bare_face": "each element's outermost atom lies at a depth of 0.0 Å for F and 0.2 Å for Ca", "hse06_gap_eV": 9.49, "r2scan_rvv10_gap_without_spin_orbit_coupling_eV": 7.94, "spin_orbit_coupling_included": false, "bare_ionisation_energy_eV": 8.77, "bare_electron_affinity_eV": -0.72}, "film": {"formula": "BaTiO3", "space_group": "R3m", "lattice_lengths_A": [5.654, 5.654, 6.944], "face": "(11-20)", "cells_in_the_ending": 1, "outer_planes_before_relaxing": "O, BaTiO at 1.4 Å, O₂ at 2.8 Å (the cut goes through a plane of O₂, and leaves it partly filled, with O)", "on_the_relaxed_bare_face": "each element's outermost atom lies at a depth of 0.0 Å for O, 1.1 Å for Ba and 1.3 Å for Ti", "note": "The lattice lengths are the unstrained crystal's, and the bare levels the strained film's.", "hse06_gap_eV": 3.67, "r2scan_rvv10_gap_without_spin_orbit_coupling_eV": 2.6, "spin_orbit_coupling_included": true, "bare_ionisation_energy_eV": 7.27, "bare_electron_affinity_eV": 3.61}, "fit": "1 cell of BaTiO₃(11-20) on 1 of CaF₂(110), with [1-10-1] along [1-10], in 20.8 Å² and 65 atoms; the film is strained by −4.0% and −4.3% in the plane and +2.6% along its normal", "values": {"valence_offset_eV": 2.94, "conduction_offset_eV": -2.89, "work_of_separation_J_per_m2": 1.14, "shortest_distance_across_A": 2.24, "interface_dipole_eV": 1.44, "alignment": "straddling (type I), with the lower conduction edge in BaTiO₃ and the higher valence edge in BaTiO₃"}, "standard_errors": {}, "definitions": {"valence_offset_eV": "The film's valence edge less the substrate's.", "conduction_offset_eV": "The film's conduction edge less the substrate's.", "work_of_separation_J_per_m2": "The energy to part the interface into two relaxed slabs, with the film still strained.", "shortest_distance_across_A": "The shortest distance between an atom of the substrate and one of the film.", "interface_dipole_eV": "How far joining raises the film's levels against the substrate's, from where a common vacuum level puts them."}, "search": ["the learned potential PET-MAD, with D3's dispersion, relaxed 32 placings, and has a work of separation of 1.30 J/m² for this one", "CaF₂ ends, before relaxing and in one cell of its face, in CaF₂, CaF₂ at 1.9 Å", "BaTiO₃ ends, before relaxing and in one cell of its face, in O, BaTiO at 1.4 Å, O₂ at 2.8 Å (the cut goes through a plane of O₂, and leaves it partly filled, with O)"], "other_endings": [], "bonding": "shortest distance across 2.24 Å (O–Ca, the film's atom first); contacts within 1.17 times their covalent radii and 0.7 Å of both atoms' shortest: O–Ca 4.8 per nm² at 2.24 Å, Ba–F 9.6 per nm² at 2.82–2.89 Å", "structure": {"cell_A": [[3.837, 0.0, 0.0], [0.0, 5.427, 0.0], [0.0, 0.0, 53.76]], "symbols": "Ca F F Ca F F Ca F F Ca F F Ca F F Ca F F Ca F F Ca F F Ca F F Ca F F O Ba Ti O O O Ba Ti O O O Ba Ti O O O Ba Ti O O O Ba Ti O O O Ba Ti O O O Ba Ti O O", "substrate_atoms": 30, "positions_from_the_learned_potential_A": [[1.92, 2.71, 7.46], [0.0, 4.0, 7.28], [0.0, 1.43, 7.27], [0.0, 5.43, 9.13], [1.92, 1.35, 9.23], [1.92, 4.08, 9.24], [1.92, 2.71, 11.15], [0.0, 4.07, 11.12], [0.0, 1.35, 11.12], [0.0, 0.0, 13.05], [1.92, 1.36, 13.05], [1.92, 4.07, 13.05], [1.92, 2.71, 14.97], [0.0, 4.07, 14.97], [0.0, 1.36, 14.97], [0.0, 0.0, 16.89], [1.92, 1.36, 16.89], [1.92, 4.07, 16.89], [1.92, 2.71, 18.8], [0.0, 4.07, 18.8], [0.0, 1.36, 18.8], [0.0, 5.43, 20.69], [1.92, 1.36, 20.76], [1.92, 4.07, 20.74], [1.92, 2.72, 22.66], [0.0, 4.07, 22.62], [0.0, 1.38, 22.69], [0.0, 5.41, 24.47], [1.92, 1.4, 24.8], [1.92, 4.1, 24.52], [0.01, 4.42, 46.49], [1.93, 3.09, 45.44], [0.01, 0.17, 45.19], [1.93, 0.54, 45.32], [0.01, 4.47, 43.79], [0.01, 1.81, 43.83], [1.93, 0.35, 42.33], [0.0, 2.98, 42.38], [1.93, 3.12, 42.37], [0.01, 1.76, 40.94], [0.01, 4.48, 40.9], [1.92, 3.05, 39.47], [3.83, 0.28, 39.47], [1.93, 0.4, 39.47], [0.01, 4.48, 38.04], [0.01, 1.76, 38.0], [1.92, 0.34, 36.57], [3.83, 2.99, 36.57], [1.93, 3.11, 36.57], [0.01, 1.76, 35.14], [0.01, 4.48, 35.1], [1.92, 3.05, 33.67], [3.83, 0.28, 33.67], [1.93, 0.4, 33.67], [0.01, 4.46, 32.28], [0.01, 1.72, 32.18], [1.93, 0.33, 30.84], [3.84, 2.96, 30.73], [1.93, 3.1, 30.84], [0.01, 1.83, 29.27], [0.01, 4.46, 29.41], [1.93, 3.06, 27.03], [0.01, 0.22, 28.11], [1.93, 0.52, 27.93], [0.01, 4.63, 26.59]], "relaxed_positions_A": [[1.92, 2.71, 7.46], [0.0, 4.0, 7.28], [0.0, 1.43, 7.27], [0.0, 5.43, 9.13], [1.92, 1.35, 9.23], [1.92, 4.08, 9.24], [1.92, 2.71, 11.15], [0.0, 4.07, 11.12], [0.0, 1.35, 11.12], [0.0, 0.0, 13.05], [1.92, 1.36, 13.05], [1.92, 4.07, 13.05], [1.92, 2.71, 14.97], [0.0, 4.07, 14.97], [0.0, 1.36, 14.97], [0.0, 0.0, 16.89], [1.92, 1.36, 16.89], [1.92, 4.07, 16.89], [1.92, 2.71, 18.8], [0.0, 4.07, 18.8], [0.0, 1.36, 18.8], [0.0, 5.42, 20.71], [1.92, 1.35, 20.73], [1.92, 4.07, 20.72], [1.92, 2.71, 22.68], [0.0, 4.05, 22.59], [0.0, 1.36, 22.65], [0.0, 5.4, 24.46], [1.92, 1.41, 24.76], [1.92, 4.11, 24.47], [0.01, 4.43, 46.47], [1.92, 3.09, 45.42], [0.0, 0.18, 45.17], [1.93, 0.54, 45.31], [0.01, 4.47, 43.78], [0.01, 1.81, 43.82], [1.92, 0.36, 42.32], [0.0, 2.98, 42.37], [1.93, 3.13, 42.36], [0.01, 1.77, 40.93], [0.01, 4.48, 40.89], [1.92, 3.05, 39.46], [3.83, 0.28, 39.45], [1.93, 0.4, 39.46], [0.01, 4.48, 38.03], [0.01, 1.77, 37.99], [1.92, 0.34, 36.56], [3.83, 2.99, 36.55], [1.93, 3.12, 36.56], [0.01, 1.77, 35.13], [0.01, 4.48, 35.09], [1.92, 3.05, 33.66], [3.83, 0.28, 33.66], [1.93, 0.4, 33.66], [0.01, 4.46, 32.24], [0.01, 1.74, 32.16], [1.92, 0.36, 30.81], [3.84, 2.99, 30.73], [1.93, 3.11, 30.8], [0.0, 1.85, 29.23], [0.01, 4.48, 29.37], [1.92, 3.1, 27.11], [0.01, 0.25, 28.09], [1.92, 0.54, 27.9], [0.0, 4.64, 26.57]], "largest_force_eV_per_A": 0.024}, "notes_on_the_results": {"warnings": ["The slab of BaTiO₃ carries a field, by which its levels are put 0.19 eV lower at the interface than in its middle. The values are less sure for that.", "In the slab of BaTiO₃, the elements' potentials have shifted from the bulk's by amounts that differ by 0.32 eV, and their mean places its edges.", "BaTiO₃'s bare levels, and so the dipole, are those of its partly filled plane, and may be far from a real surface's. So may the line-up, where the crystals hardly bond."]}, "run_times": ["structure search with the learned potential PET-MAD and D3 (65 atoms): 177 s on 16 vCPUs (AMD EPYC).", "r²SCAN+rVV10 potentials and edges of a bulk crystal in our DFT code, 2 runs (3 to 5 atoms): 8 to 9 s each on 16 vCPUs (Intel Xeon).", "HSE06 band edges of a bulk crystal in our DFT code, 2 runs (3 to 5 atoms): 5 to 6 s each on 16 vCPUs (AMD EPYC, Intel Xeon).", "r²SCAN+rVV10 relaxation of a slab in our DFT code, 3 runs (30 to 65 atoms): 21 to 152 s each on 16 vCPUs (AMD EPYC).", "r²SCAN+rVV10 single point of a slab in our DFT code, 3 runs (30 to 65 atoms): 13 to 69 s each on 16 vCPUs (AMD EPYC, Intel Xeon)."]}